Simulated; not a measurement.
{"property": "energy of slip along a plane", "host": "Ge", "host_structure": "diamond-cubic", "slip": "slip by 1/6[1 1 -2] on (1 1 1), in the glide set", "condition": "10×10²⁰ free holes per cm³", "series": ["The slip by 1/6[1 1 -2] on (1 1 1), in the glide set in diamond-cubic Ge, by free carriers"], "definition": "It's the generalised stacking-fault energy: the excess over the perfect crystal, for each unit of area, as the crystal above a plane slips on that below. Its highest value is the unstable fault energy, and isn't a dislocation's Peierls barrier. On the straight path the atoms and the cell relax only along the normal. No atom relaxes along the vector, and the plane keeps its smallest cell, so a lower route may exist. The carriers have a uniform background of opposite charge in place of dopants, in the neutral crystal's lattice. The smearing weakens their binding, and a deep level can draw only on the carriers of this short cell.", "method": "r²SCAN, with plane waves and PAW, in a leaning periodic cell of 14 atoms with no vacuum, and one slip plane in its 23 Å. The learned potential PET-MAD mapped 99 shifts, up to 0.8 Å to either side of the straight path, in the unstrained neutral crystal. It found no route over 4% lower, and r²SCAN's top fell by under 2% when it was shaken and freed sideways. The plane waves faded out smoothly about a cutoff of 360 eV, with Gaussian smearing of 0.1 eV, and energies are taken to zero width. It was relaxed on 9×9×1 (generalised) k-points, and its energy is on 20×20×2 (generalised). The DFT code's search for lower electronic states ran on each final structure, and included magnetic ones. HSE06, PBEsol and LDA repeated the highest points and the end as single points on r²SCAN's structures, at 300, 300 and 300 eV. The structures were scaled by 1.000 for PBEsol and 0.991 for LDA, which brings the pure host to that functional's own volume. HSE06 took the coarser mesh, and its energies add r²SCAN's change from that to the finer one. There is no spin–orbit coupling, and no vibration or temperature. Neighbours are listed out to 3.00 Å, or to 1.22 times the nearest one's distance if that is more.", "known_errors": "The energy of slip hasn't been checked against measurements. Cells half as long again moved six curves' tops by 0.3% on average. A search on a wider grid, with about four times the points, found no lower unbroken path for any of 20 curves drawn at random. The effect of strain or of carriers hasn't been checked against measurements.", "doubts": ["Some of these results are doubtful; see the notes after them."], "geometry_r2SCAN": {"vector_in_the_printed_cells_ang": [2.007, 1.159, 0.0], "its_length_ang": 2.318, "gap_between_the_atomic_planes_ang": 0.819}, "straight_path": {"highest_energy_mJ_per_m2": {"r2SCAN": 1418, "HSE06": 1404, "PBEsol": 1315, "LDA": 1373}, "agreement": "The methods agree on the sign. They span 103, or 7% of their mean size.", "its_share_of_the_vector": 0.5, "steepest_slope_r2SCAN_GPa": 18.85, "curve_r2SCAN": {"share_of_the_vector": [0.1, 0.2, 0.3, 0.4, 0.5, 0.6, 0.7, 0.8, 0.9, 1.0], "energy_mJ_per_m2": [230, 654, 1040, 1307, 1418, 1333, 1080, 703, 293, 71.3], "restoring_stress_GPa": [16.65, 18.56, 14.53, 8.44, 0.76, -7.66, -13.96, -17.95, -16.02, 0.0], "expansion_along_the_normal_ang": [0.08, 0.16, 0.23, 0.28, 0.32, 0.29, 0.24, 0.18, 0.11, 0.07], "shortest_distance_across_the_plane_ang": ["Ge–Ge 2.38", "Ge–Ge 2.36", "Ge–Ge 2.35", "Ge–Ge 2.35", "Ge–Ge 2.35", "Ge–Ge 2.35", "Ge–Ge 2.35", "Ge–Ge 2.36", "Ge–Ge 2.39", "Ge–Ge 2.46"]}, "at_the_highest_point_r2SCAN": {"on_the_coarser_mesh_mJ_per_m2": 1427, "nearest_inequivalent_atoms": [{"element": "Ge", "height_ang": -3.87, "neighbours_ang": "3 Ge at 2.455, 1 Ge at 2.463", "bader_charge_e": 0.04}, {"element": "Ge", "height_ang": -3.06, "neighbours_ang": "1 Ge at 2.442, 3 Ge at 2.455", "bader_charge_e": 0.04}, {"element": "Ge", "height_ang": -0.62, "neighbours_ang": "2 Ge at 2.354, 1 Ge at 2.442", "bader_charge_e": -0.01}], "cell_ang": [[4.014, 0.0, 0.0], [2.007, 3.476, 0.0], [-1.004, 1.738, 23.265]], "atoms_ang": ["Ge 2.007 1.159 0.270", "Ge 2.007 1.159 2.729", "Ge 4.014 2.317 3.537", "Ge 4.014 2.317 5.999", "Ge 2.007 3.476 6.810", "Ge 2.007 3.476 9.252", "Ge 3.011 1.738 10.482", "Ge 3.011 1.738 12.924", "Ge 1.004 2.897 13.735", "Ge 1.004 2.897 16.197", "Ge 3.011 4.056 17.004", "Ge 3.011 4.056 19.464", "Ge 3.011 1.738 20.270", "Ge 3.011 1.738 22.729"]}}, "energy_at_the_straight_path's_end_mJ_per_m2": {"r2SCAN": 71.3, "HSE06": 59.9, "PBEsol": 64.6, "LDA": 66.3}, "perfect_crystal_r2SCAN": {"space_group": "Fd-3m (227)", "unstrained_cell_to_which_the_indices_refer": {"a_ang": 5.677, "b_ang": 5.677, "c_ang": 5.677, "alpha": 90.0, "beta": 90.0, "gamma": 90.0}, "bulk_modulus_at_fixed_shape_and_sites_GPa": 72, "unstrained_gap_eV": 0.36, "atoms": [{"element": "Ge", "neighbours_ang": "4 Ge at 2.458", "bader_charge_e": 0.02}]}, "notes_on_the_results": {"doubts": ["In HSE06 the DFT code warned of gap_may_close. That is a numerical caution on a cell with little or no gap, and not a finding."]}, "run_times": ["r²SCAN relaxation of the perfect crystal, in the DFT code (2 atoms): 8 s on 8 vCPUs (AMD EPYC).", "a search of paths of slip on the learned potential PET-MAD (8 atoms): 23 s on 16 vCPUs (AMD EPYC).", "r²SCAN single points of the perfect crystal, in the DFT code (14 atoms): 45 s on 8 vCPUs (AMD EPYC).", "r²SCAN relaxations and single points along a slip, in the DFT code, 2 runs (14 atoms): 93 to 505 s each on 16 vCPUs (AMD EPYC).", "HSE06 single points on r²SCAN's structures, in the DFT code (14 atoms): 20 s on one H100.", "PBEsol search for the perfect crystal's volume, in the DFT code (2 atoms): 3 s on 8 vCPUs (AMD EPYC).", "PBEsol single points on r²SCAN's structures, in the DFT code (14 atoms): 43 s on 16 vCPUs (AMD EPYC).", "LDA search for the perfect crystal's volume, in the DFT code (2 atoms): 4 s on 8 vCPUs (AMD EPYC).", "LDA single points on r²SCAN's structures, in the DFT code (14 atoms): 40 s on 16 vCPUs (AMD EPYC)."]}